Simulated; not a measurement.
{"formula": "Ca4In3Si", "space_group": "Pmm2", "property": "orbital make-up of the electronic states", "method": {"name": "r²SCAN, with Löwdin's projections of the states", "program": "our DFT code", "known_error": "In our tests on 61 crystals, our DFT code and VASP agreed within 0.05 eV on a centre and 1 point on a share nine times in ten, but another choice of orbitals often changes a share by 10 to 60% of itself, and typically moves a centre by 0.1 eV, or by 0.3 for an early metal's d and 0.7 for a metal's p."}, "notes": ["Our DFT code projects the states on free atoms' orbitals, made orthogonal by Löwdin's method, and our own script averages over energy, so counts and shares are approximate.", "A shell's centre is the mean energy of the middle 80% of its filled states, over all its element's atoms, and its marks are the means around their 10% and 90% points. Its count includes its share of the bonds, so a formally empty shell has one too.", "Energies are from the Fermi level, and states are counted down to −17 eV. A shell may have gaps between its marks, so its centre is a mean and needn't be a level. Weight in a distant band can pull a mark far out, and the centre too.", "Densities of states are of both spins, and are converged to about 5%, except beside narrow peaks and in dips. Those at the Fermi level are averaged over about 0.1 eV, so beside a steep edge they take in its tail.", "The rest of the states lies in shells that aren't named, such as most elements' outer s, or in no orbital, as between the atoms. Most metals' empty p shells aren't projected on, so their neighbours' counts and shares take in part of that weight.", "The empty d shell of Ca is projected on for the shares, and not for the counts.", "The d shell of Ca is wide enough to take in part of the neighbours' states, so its weight at the Fermi level can be too high.", "These states are calculated without spin–orbit coupling, which would split In 5p."], "values": {"filled_shells": {"In 5s": {"electrons_per_atom": 1.4, "centre_eV": -5.32, "lower_mark_eV": -7.6, "upper_mark_eV": -2.2}, "In 5p": {"electrons_per_atom": 2.9, "centre_eV": -1.63, "lower_mark_eV": -5.1, "upper_mark_eV": -0.3}, "Si 3p": {"electrons_per_atom": 3.7, "centre_eV": -1.76, "lower_mark_eV": -4.3, "upper_mark_eV": -0.5}}, "states_at_the_fermi_level_per_eV_per_atom": 0.49, "mean_states_per_eV_per_atom_in_ranges_from_the_fermi_level": {"−1.5 to 0 eV": 0.66, "−0.3 to 0 eV": 0.55, "0 to 0.3 eV": 0.36, "0 to 1.5 eV": 0.51}, "shares_at_the_fermi_level_percent": {"In 5p": 51, "Ca 3d": 36, "Si 3p": 7, "In 5s": 2, "the rest": 4}, "states_at_the_fermi_level_per_eV_per_atom_of_its_element": {"Ca 3d": 0.35, "In 5s": 0.023, "In 5p": 0.66, "Si 3p": 0.29}}, "structure": {"cell": {"a": 4.488, "b": 4.444, "c": 11.665}, "sites": [["Ca", "1a", 0, 0, 0], ["Ca", "1b", 0, 0.5, 0.4905], ["Ca", "1c", 0.5, 0, 0.2678], ["Ca", "1d", 0.5, 0.5, 0.7942], ["In", "1a", 0, 0, 0.7177], ["In", "1b", 0, 0.5, 0.2048], ["In", "1c", 0.5, 0, 0.5583], ["Si", "1d", 0.5, 0.5, 0.0644]], "relaxed_in": "r²SCAN", "starting_structure": "a guess, made by putting other elements into a known structure and scaling its cell"}, "ground_state": {"method": "r²SCAN", "program": "our DFT code", "energy_above_hull_meV_per_atom": 57, "magnetic_order": "none"}, "notes_on_the_results": {"notes": ["Within 1.5 eV of the Fermi level the density of states, per eV and atom and averaged over about 0.1 eV, is highest (0.77) at −0.85 eV. It stays above half of that from −2.53 to +0.13 eV, which reaches beyond those 1.5 eV. Within 1.5 eV of the Fermi level it is lowest (0.32) at +0.25 eV."]}, "run_times": {"this_property": ["Our DFT code, r²SCAN single point with density of states, 2 runs (8 atoms, 192 k-points, 1,350-point k-mesh for the density of states): 29 to 34 s each on 16 vCPUs (AMD EPYC).", "Of these, the runs added for the analysis of the shells (methods run: r²SCAN) used 7.7 vCPU-minutes.", "Of these, the runs added for the analysis of the Fermi level (methods run: r²SCAN) used 9.1 vCPU-minutes.", "A calculation may also rest on runs that weren't added for it."]}}